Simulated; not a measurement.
{"reaction": "MoCl5 + SiH(NH2)3 → MoHCl4 + SiCl(NH2)3", "site": "SiH(NH2)3 stands for a hydride on nitride. The surface is silicon nitride.", "what": "Exchange. It breaks Mo–Cl and Si–H, and makes Mo–H and Si–Cl.", "about": "In area-selective deposition, unwanted growth often starts at a few sites or flaws of the surface that should stay bare. This is one first reaction at such a site, of a precursor, a fragment of one, an inhibitor, a co-reactant or a by-product. The second reactant is a small molecule that stands for one site of a surface, and its other groups only cap the bonds that would go on into the solid. It's free in the gas, so it lacks the solid's stiffness, crowding and neighbouring sites, and a cap that bends round and binds can set a value or a trend. Each molecule is taken as a monomer, though some dimerise, as many of Al's do. The entropies and rates are those of two free molecules, so they don't give a chance of sticking to a surface. The reaction was listed by rule, so the same pair may react faster in another way, and its molecules may never have been made. A complex may be held by a cap, and needn't be the lowest. Formulas show which atoms were joined at the start, and no multiple bonds.", "method": {"program": "PySCF 2.15.1, in Gaussian basis sets with density fitting. Elements beyond Kr have scalar-relativistic core potentials, and lighter ones no relativity.", "search": "The learned potential OrbMol-v2 searched each molecule's shapes, conformers and spins. It sought the path from random guesses with the bonds half made, and by drawing the free molecules together, and followed each saddle down on both sides. Isomers of one complex are taken to interconvert freely.", "structures": "The lowest few forms of each molecule and the lowest path's saddles were relaxed in ωB97X-D3(BJ), in def2-TZVP with def2-SVP on C and H. So were that path's intermediates, and the reactants' complex and the deepest one where the potential binds them by over 34 kJ/mol, in one whole spin. That functional also gave the harmonic vibrations (by finite differences), the dipoles, the Mayer bond orders and the Hirshfeld charges, whose free atoms are spherical, spin-restricted Hartree–Fock ones.", "energies": "Single points on those structures in def2-TZVPD, with no counterpoise correction. ωB97M-V is the main method, and each molecule has the spin that is lowest in it. Open shells are unrestricted, and so is a singlet saddle, pair's complex or molecule with a partly filled d shell, where ωB97X-D3(BJ) finds that lower. Those states were tested for stability only in that functional, from which the others start. The d⁰ molecules of Cr, Ru and Os were tested too, unless a doubt says otherwise, but are taken as open shells only where all four functionals prefer that by 8 kJ/mol or more, since exact exchange favours it. Other singlet molecules are restricted and untested. r²SCAN has no exact exchange, and usually puts barriers too low. Spin–orbit coupling is left out, but for the levels of free O, OH and halogen atoms, which are from separate first-order PBE0 runs in our DFT code.", "CCSD(T)": "On restricted Hartree–Fock orbitals with a frozen core, in def2-TZVPP, plus MP2's change on going to def2-QZVPP. It isn't extrapolated to a complete basis. Transition metals' outer s and p shells, and the d shells of Ga to Br and In to I, are correlated in these valence bases with no counterpoise correction, which overbinds their saddles and complexes (by up to 26 kJ/mol, or 39%, in a few tests in MP2).", "thermal_terms": "Ideal gases at 1 bar, of rigid rotors with unscaled harmonic vibrations, each in one conformer. The entropy of modes under about 100 cm⁻¹ is damped by Grimme's formula. All the methods share these terms.", "rates": "Transition-state theory from the free reactants over each saddle, with Eckart's tunnelling. That is in series with their meeting, as hard spheres 5 Å across, and with the products' parting, by detailed balance with such a meeting (or for a single product, with its falling apart at kT/h). They're forward rates, in the limit of high pressure, with any complex in a steady state. An error of 10 kJ/mol changes one eightfold at 300 °C. The shared entropies' error can be tenfold too, and isn't in the spread."}, "known_errors": ["Against measurements on small molecules, ωB97M-V missed three of our five marks. Its reaction enthalpies are off by 7 kJ/mol on average (8%) in 27 cases with no transition metal, which passed, and by 20 (24%) in 14 with one, which missed. Its 16 rates of abstraction are off threefold on average, which passed. Its 12 other rates are off twentyfold, and their changes between like cases by 106%, which missed. The worst are its only two of transition metals: Ti(NMe2)4 with NH3 is ten million times too slow, for no known reason, and Fe(CO)4 with H2, which changes spin, 20,000 times too fast. Its 20 activation energies are off by 7 kJ/mol (42%), which missed. In that order CCSD(T), which lacks that Ti case, is off by 6%, 16%, elevenfold, eightfold and 21%. Four more cases have no calculated rate. Nearly all the rates are of silanes and germanes, and none is of Mo, W, Ru, Rh or Ir, nor of an exchange between centres, a silylation, an addition to an oxo or a transfer of O.", "In 47 random cases with a rate, most of them small, a separate search from other random starts gave one over ten times higher in 1 (2%), by 300,000 times, and over ten times lower in 2.", "DFT refines only the potential's lowest saddle for a stage, unless that fails. ", "No site's model was checked against a measurement on a surface. So a small difference between two sites may be chance."], "molecules": {"MoCl5": {"spin": "doublet", "reacting_bonds": ["Mo–Cl 2.28 Å, order 1.13"], "charges_e": ["Mo +0.65"], "dipole_D": 1.23, "symmetry_number": 2}, "SiH(NH2)3": {"spin": "singlet", "reacting_bonds": ["Si–H 1.49 Å, order 0.95"], "charges_e": ["Si +0.42"], "dipole_D": 1.11, "symmetry_number": 1}, "MoHCl4": {"spin": "doublet", "reacting_bonds": ["Mo–H 1.64 Å, order 0.92"], "charges_e": ["Mo +0.61"], "dipole_D": 0.03, "symmetry_number": 2}, "SiCl(NH2)3": {"spin": "singlet", "reacting_bonds": ["Si–Cl 2.07 Å, order 1.10"], "charges_e": ["Si +0.44"], "dipole_D": 2.49, "symmetry_number": 1}}, "reaction_enthalpy_at_298_K_kJ_mol": {"ωB97M-V": -71.8, "PW6B95-D3(BJ)": -54.5, "PBE0-D3(BJ)": -59.1, "r²SCAN-D4": -48.4, "CCSD(T)": -58.5, "range": "23.4 kJ/mol, 40% of their mean size", "signs": "agree"}, "of_which_zero_point_kJ_mol": -0.2, "reaction_entropy_at_298_K_J_mol_K": 12.7, "ωB97M-V_reaction_free_energy_at_1_bar_kJ_mol": {"100 °C": -76.3, "200 °C": -77.4, "300 °C": -78.3, "400 °C": -79.3}, "paths": [{"whole_spin": "doublet", "tries": 224, "path": "The lowest found. A lower one may exist.", "stages": [{"saddle_between": "the reactants' complex and the products' complex, by descents on the potential, whose saddle is like this one", "imaginary_mode_cm-1": "114i", "enthalpy_over_the_free_reactants_at_298_K_kJ_mol": {"ωB97M-V": -10.1, "PW6B95-D3(BJ)": -14.7, "PBE0-D3(BJ)": -15.3, "r²SCAN-D4": -10.0, "range": "5.3 kJ/mol, 42% of their mean size", "signs": "agree"}, "of_which_zero_point_kJ_mol": 4.4, "entropy_at_298_K_J_mol_K": -193.2, "parting": ["Mo–Cl 2.47 Å, order 0.69", "Si–H 1.69 Å, order 0.31"], "forming": ["Mo–H 1.73 Å, order 0.56", "Si–Cl 2.55 Å, order 0.40"], "other_bonds_between_the_two": ["Mo–Si 3.22 Å, order 0.21"], "charge_on_the_first_reactants_atoms_e": -0.17, "spin_on_them": 1.01, "structure_Å": "Mo 0.00 0.00 0.00; Cl 1.91 0.33 -1.19; Cl 1.24 0.48 2.08; Cl -1.49 -1.25 1.19; Cl -0.77 2.06 0.27; Cl -0.89 -0.89 -1.86; N 2.15 -3.41 0.81; H 2.64 -3.46 -0.07; H 1.37 -4.05 0.82; Si 2.02 -1.90 1.63; H 0.94 -1.39 0.42; N 3.53 -1.20 1.42; H 3.70 -0.21 1.48; H 4.28 -1.72 1.00; N 1.20 -2.28 3.05; H 0.69 -1.61 3.59; H 1.02 -3.24 3.29"}], "lowest_complexes_found": [{"what": "the products' complex", "enthalpy_over_the_free_reactants_at_298_K_kJ_mol": {"ωB97M-V": -158.3, "PW6B95-D3(BJ)": -139.2, "PBE0-D3(BJ)": -147.1, "r²SCAN-D4": -128.5, "range": "29.8 kJ/mol, 21% of their mean size", "signs": "agree"}, "entropy_at_298_K_J_mol_K": -180.3, "parting": ["Mo–Cl 4.13 Å, order 0.00", "Si–H 2.70 Å, order 0.00"], "forming": ["Mo–H 1.64 Å, order 0.90", "Si–Cl 2.05 Å, order 1.17"], "other_bonds_between_the_two": ["Mo–N 2.33 Å, order 0.43"], "charge_on_the_first_reactants_atoms_e": -0.26, "spin_on_them": 1.01}, {"what": "the reactants' complex", "enthalpy_over_the_free_reactants_at_298_K_kJ_mol": {"ωB97M-V": -105.2, "PW6B95-D3(BJ)": -105.6, "PBE0-D3(BJ)": -105.5, "r²SCAN-D4": -100.3, "range": "5.3 kJ/mol, 5% of their mean size", "signs": "agree"}, "entropy_at_298_K_J_mol_K": -184.9, "parting": ["Mo–Cl 2.29 Å, order 1.09", "Si–H 1.47 Å, order 0.98"], "forming": ["Mo–H 3.74 Å, order 0.00", "Si–Cl 3.23 Å, order 0.06"], "other_bonds_between_the_two": ["Mo–N 2.26 Å, order 0.51"], "charge_on_the_first_reactants_atoms_e": -0.18, "spin_on_them": 1.0}]}], "rates": {"°C": [100, 200, 300, 400], "log10_rate_constant_cm3_per_molecule_and_s": {"ωB97M-V": [-15.2, -15.3, -15.4, -15.5], "PW6B95-D3(BJ)": [-14.5, -14.8, -15.0, -15.1], "PBE0-D3(BJ)": [-14.4, -14.8, -15.0, -15.1], "r²SCAN-D4": [-15.2, -15.4, -15.4, -15.5], "range": [0.8, 0.6, 0.4, 0.4]}, "ωB97M-V_log10_chance_per_collision": [-5.6, -5.8, -6.0, -6.1], "ωB97M-V_limited_at_300_°C_by": "a saddle", "ωB97M-V_tunnelling_factor_at_the_highest_saddle": [1.0, 1.0, 1.0, 1.0]}, "doubts": ["Some of these results are doubtful; see the notes after them."], "notes_on_the_results": {"doubts": ["Its highest saddle lies below the free reactants in electronic energy, where transition-state theory overstates the rate. No barrier was sought on the way into the complex before it."]}, "run_times": ["search over shapes, conformers and spins, with the learned potential OrbMol-v2, 4 runs (6 to 11 atoms): 19 to 35 s each on 4 vCPUs (AMD EPYC, Intel Xeon).", "ωB97X-D3(BJ) relaxations and vibrations, and single points in four functionals, in PySCF, 2 runs (6 atoms): 811 to 1,621 s each on 16 vCPUs (AMD EPYC).", "ωB97X-D3(BJ) relaxations and vibrations, and single points in four functionals, in PySCF, 2 runs (11 atoms): 147 to 255 s each on 8 vCPUs (AMD EPYC).", "search for a reaction's path, with the learned potential OrbMol-v2, 2 runs (17 atoms): 294 to 704 s each on 16 vCPUs (AMD EPYC, Intel Xeon).", "ωB97X-D3(BJ) saddle search and vibrations, and single points in four functionals, in PySCF (17 atoms): 4,010 s on 16 vCPUs (AMD EPYC).", "ωB97X-D3(BJ) relaxation of a complex, its vibrations, and single points in four functionals, in PySCF, 2 runs (17 atoms): 4,341 to 5,122 s each on 16 vCPUs (AMD EPYC).", "CCSD(T) in a triple-zeta basis, and MP2 in that and a quadruple-zeta one, in PySCF, 2 runs (6 atoms): 1,806 to 2,445 s each on 16 vCPUs (AMD EPYC).", "CCSD(T) in a triple-zeta basis, and MP2 in that and a quadruple-zeta one, in PySCF, 2 runs (11 atoms): 273 to 298 s each on 8 vCPUs (AMD EPYC)."]}